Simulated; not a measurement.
{"property": "segregation of a dopant, solute or vacancy to a planar fault", "host": "GaSb", "host_structure": "zinc-blende", "fault": "intrinsic stacking fault on (1 1 1)", "guest": "P on a site of Sb, neutral", "series": ["Guests on sites of Sb at the intrinsic stacking fault on (1 1 1) in zinc-blende GaSb"], "definition": "A segregation energy is that of the cell with the guest at a site, less that with it at the reference, 13.7 Å from the fault's middle. A negative one means that the fault binds the guest. The record is for this charge alone, which needn't be the stable one.", "method": "r²SCAN, with plane waves and PAW, in a fixed periodic cell of 192 sites, in which the faults lie 28 Å apart and the guest 15.0 Å from its images. The learned potential PET-MAD, which knows no charge, relaxed 20 starts, with the guest or its neighbours pushed off each site. r²SCAN relaxed every atom, from each ideal site, shaken and without symmetry. The plane waves faded out smoothly about a cutoff of 360 eV, with Gaussian smearing of 0.01 eV, and energies are taken to zero width. The k-mesh was 2×2×1, shifted off Γ. The DFT code's search for lower electronic states ran on each final structure, and included magnetic ones. HSE06 and PBEsol repeated the main sites as single points on r²SCAN's structures, at 300 and 300 eV. The structures were scaled by 0.997 for PBEsol, which brings the pure host to that functional's own volume. There is no spin–orbit coupling, and no vibration or temperature. Neighbours are listed out to 3.24 Å, or to 1.22 times the nearest one's distance if that is more.", "known_errors": "No segregation energy has been checked against a measurement. Wider or longer cells moved ten guests' energies by 0.003 eV (3%) on average, and at most by 0.019. A search with about three times the starts, and harder shakes, changed one of 32 cases drawn at random by over 0.01 eV: an interstitial H, by 0.08. None of those guests had a lone pair.", "segregation_energy_on_the_site_nearest_the_fault's_middle_eV": {"r2SCAN": 0.028, "HSE06": 0.023, "PBEsol": 0.022}, "agreement": "The methods agree on the sign. They span 0.006, or 25% of their mean size.", "lowest_site_near_the_fault": {"height_ang": -4.0, "segregation_energy_eV": {"r2SCAN": 0.003, "HSE06": 0.003, "PBEsol": 0.002}}, "sites": [{"height_ang": -0.45, "segregation_energy_eV": {"r2SCAN": 0.028, "HSE06": 0.023, "PBEsol": 0.022}, "r2SCAN": {"without_the_guest": {"stacking": "hexagonal", "neighbours_ang": "3 Ga at 2.658, 1 Ga at 2.670", "bader_charge_e": -0.39}, "neighbours_ang": "3 Ga at 2.439, 1 Ga at 2.453", "move_off_the_site_ang": 0.01, "bader_charge_e": -0.87, "gap_on_a_mesh_that_misses_the_band_edges_eV": 1.06}}, {"height_ang": 3.12, "segregation_energy_eV": {"r2SCAN": 0.028, "HSE06": 0.022, "PBEsol": 0.022}, "r2SCAN": {"without_the_guest": {"stacking": "hexagonal", "neighbours_ang": "3 Ga at 2.656, 1 Ga at 2.669", "bader_charge_e": -0.38}, "neighbours_ang": "3 Ga at 2.439, 1 Ga at 2.453", "move_off_the_site_ang": 0.0, "bader_charge_e": -0.86, "gap_on_a_mesh_that_misses_the_band_edges_eV": 1.05}}, {"height_ang": -4.0, "segregation_energy_eV": {"r2SCAN": 0.003, "HSE06": 0.003, "PBEsol": 0.002}, "r2SCAN": {"without_the_guest": {"stacking": "cubic", "neighbours_ang": "4 Ga at 2.656", "bader_charge_e": -0.38}, "neighbours_ang": "2 Ga at 2.437, 2 Ga at 2.440", "move_off_the_site_ang": 0.0, "bader_charge_e": -0.86, "gap_on_a_mesh_that_misses_the_band_edges_eV": 1.05}}, {"height_ang": -11.08, "segregation_energy_eV": {"r2SCAN": 0.001}, "r2SCAN": {"without_the_guest": {"stacking": "cubic", "neighbours_ang": "4 Ga at 2.655", "bader_charge_e": -0.38}, "neighbours_ang": "4 Ga at 2.439", "move_off_the_site_ang": 0.0, "bader_charge_e": -0.86, "gap_on_a_mesh_that_misses_the_band_edges_eV": 1.03}}, {"height_ang": 13.74, "role": "the reference", "stands_at_eV": 0.0, "r2SCAN": {"without_the_guest": {"stacking": "cubic", "neighbours_ang": "4 Ga at 2.655", "bader_charge_e": -0.38}, "neighbours_ang": "4 Ga at 2.439", "move_off_the_site_ang": 0.0, "bader_charge_e": -0.86, "gap_on_a_mesh_that_misses_the_band_edges_eV": 1.03}}], "change_in_the_fault's_energy_for_each_percent_of_those_sites_mJ_per_m2": {"about": "It's an estimate for dilute guests spread at random, with no segregation. One part sums the energies on the 3 atomic planes of Sb nearest the fault, and is uncertain by about 0.1, from the reference alone. The other is from the clean fault's energies in the DFT code under biaxial strains of ±2%, as each per cent changes the lattice by −0.114%, taken as alike along all axes.", "r2SCAN": -0.1, "its_parts": {"from_the_sites": 0.6, "from_the_lattice": -0.7}}, "relaxation_volume_at_the_reference_from_the_cell's_pressure_r2SCAN_ang3": -19.7, "clean_fault_r2SCAN": {"energy_mJ_per_m2": 48.8, "expansion_along_the_normal_ang": 0.031, "volume_for_each_site_ang3": 28.86}, "perfect_crystal_r2SCAN": {"space_group": "F-43m (216)", "unstrained_cell_to_which_the_indices_refer": {"a_ang": 6.132, "b_ang": 6.132, "c_ang": 6.132, "alpha": 90.0, "beta": 90.0, "gamma": 90.0}, "bulk_modulus_at_fixed_shape_and_sites_GPa": 54, "unstrained_gap_eV": 0.42}, "structures_r2SCAN": {"about": "The atoms are those nearest the guest, in Å from it, with z along the fault's normal.", "cell_ang": [[13.009, -7.511, 0.0], [0.0, 15.021, 0.0], [0.0, 0.0, 28.356]], "at_a_height_of_-0.45_ang": ["P 0.000 0.000 0.000", "Ga 1.990 1.150 0.813", "Ga -0.001 -2.299 0.813", "Ga -1.992 1.149 0.813", "Ga 0.000 0.001 -2.453", "Sb 2.131 3.705 -0.011", "Sb 4.274 -0.006 -0.010", "Sb -2.143 -3.698 -0.010", "Sb 2.143 -3.699 -0.010", "Sb -4.275 -0.006 -0.010", "Sb -2.132 3.705 -0.010", "Sb 0.001 -2.462 3.503", "Sb -2.133 1.232 3.503", "Sb 2.134 1.232 3.503", "Sb 2.138 1.234 -3.509", "Sb 0.000 -2.469 -3.508", "Sb -2.139 1.235 -3.509", "Ga 0.001 0.001 4.475"], "at_the_reference": ["P 0.000 0.000 0.000", "Ga 0.001 0.000 -2.436", "Ga -1.992 -1.151 0.811", "Ga 0.001 2.302 0.810", "Ga 1.994 -1.150 0.809", "Sb 2.134 -1.232 3.485", "Sb -2.136 1.234 -3.483", "Sb 2.138 1.234 -3.482", "Sb 0.000 2.464 3.486", "Sb 0.001 -2.469 -3.482", "Sb -2.134 -1.233 3.487", "Sb -4.276 0.003 -0.001", "Sb -2.135 -3.706 0.000", "Sb -2.141 3.702 -0.001", "Sb 2.142 3.703 -0.001", "Sb 4.278 0.004 0.000", "Sb 2.137 -3.706 0.000"]}, "run_times": ["r²SCAN relaxation of the perfect crystal, in the DFT code (2 atoms): 9 s on 8 vCPUs (AMD EPYC).", "r²SCAN relaxation of a fault, with single points of it and of the perfect crystal, in the DFT code (16 atoms): 70 s on 16 vCPUs (AMD EPYC).", "a search of a guest's sites and forms on the learned potential PET-MAD (192 atoms): 65 s on 16 vCPUs (Intel Xeon).", "r²SCAN runs of the wide cell without a guest, in the DFT code, 2 runs (192 atoms): 73 to 234 s each on 16 vCPUs (AMD EPYC, AMD EPYC 9755).", "r²SCAN relaxation and single point of a guest at one site, in the DFT code, 5 runs (192 atoms): 453 to 1,388 s each on 16 vCPUs (AMD EPYC, Intel Xeon).", "HSE06 single points on r²SCAN's structures, in the DFT code (192 atoms): 99 s on one H100.", "PBEsol search for the perfect crystal's volume, in the DFT code (2 atoms): 5 s on 8 vCPUs (AMD EPYC).", "PBEsol single points on r²SCAN's structures, in the DFT code, 4 runs (192 atoms): 393 to 573 s each on 16 vCPUs (AMD EPYC 9755, Intel Xeon 6975P-C, Intel Xeon Platinum 8488C)."]}